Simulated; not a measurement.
{"material": "Pnnm CaBr₂(110) on Pmn2₁ Cu₂CdSiS₄(110)", "family": "junctions of semiconductors and insulators", "design": {"substrate": "Cu2CdSiS4", "film": "CaBr2", "fit": 1}, "method": "One abrupt interface between two stoichiometric slabs in vacuum, at 0 K, with the film strained to the substrate. Indices are on the axes of each space group's standard setting. Each crystal was relaxed beforehand in r²SCAN+rVV10 in VASP. The learned potential PET-MAD ranked its faces and endings, and with D3 chose the arrangement, and but for magnetic metals and some other magnets set the film's thinning and inner displacements and each slab's far face, which DFT holds as they are. r²SCAN+rVV10 in our DFT code (PAW, 480 eV, dipole correction) relaxed up to 6 Å on each side of the interface, and the same atoms of each slab alone, for up to three pairs of endings. The values are those of the pair with the highest work of separation less the cost of its two cuts, which is the potential's less what the bare slabs gain in DFT. Band edges are those of the unstrained bulk crystals in HSE06, plus any spin–orbit shift from r²SCAN in VASP, lined up by the atoms' potentials in each slab's middle, and followed to the interface along any field there.", "check_against_measurements": {"summary": "The valence offsets were compared with published measurements on 103 pairs, whatever face was measured, and the conduction offsets on 40, many of them derived from measured gaps. They were 0.91 and 0.93 eV off (root mean square). Half of the valence offsets were within 0.38 eV, but 19 missed by over 1 eV, and the worst by 3.9 eV. Sorted afterwards, those with a face that is said to be made neutral by a partly filled plane, or with a warning of a field, did no better than predicting no change, and those with a gap of over 6 eV were about 1.2 eV off. The work and the dipole are unchecked. About a fifth of the library was added after this comparison: most of its magnets, ordered alloys and semimetals, every crystal of over 24 atoms, and those with Pr, Nd or a noble gas.", "properties": {"valence offset": {"bar": "missed, with a mean error in a change of 0.92 eV, against a bar of 0.35 and 1.76 for predicting no change", "least_change_taken_as_resolved": "0.95 eV"}, "conduction offset": {"bar": "missed, with a mean error in a change of 0.70 eV, against a bar of 0.35 and 1.42 for predicting no change", "least_change_taken_as_resolved": "0.95 eV"}}}, "warnings": ["Nothing tests how far the two crystals would react in time, or whether this interface could be grown. Other faces, endings or oxygen contents can give very different values."], "substrate": {"formula": "Cu2CdSiS4", "space_group": "Pmn2_1", "lattice_lengths_A": [7.579, 6.415, 6.223], "face": "(110)", "cells_in_the_ending": 1, "outer_planes_before_relaxing": "CdS, CuS at 0.4 Å, CuS at 1.2 Å, SiS at 1.7 Å", "on_the_relaxed_bare_face": "each element's outermost atom lies at a depth of 0.0 Å for S, 0.6 Å for Cd, 0.9 Å for Cu and 1.6 Å for Si", "hse06_gap_eV": 2.36, "r2scan_rvv10_gap_without_spin_orbit_coupling_eV": 1.44, "spin_orbit_coupling_included": true, "bare_ionisation_energy_eV": 5.71, "bare_electron_affinity_eV": 3.36}, "film": {"formula": "CaBr2", "space_group": "Pnnm", "lattice_lengths_A": [6.596, 6.896, 4.333], "face": "(110)", "cells_in_the_ending": 1, "outer_planes_before_relaxing": "Br, Ca₂Br at 1.8 Å, Br at 2.1 Å", "on_the_relaxed_bare_face": "each element's outermost atom lies at a depth of 0.0 Å for Br and 1.8 Å for Ca", "note": "The lattice lengths are the unstrained crystal's, and the bare levels the strained film's.", "hse06_gap_eV": 5.89, "r2scan_rvv10_gap_without_spin_orbit_coupling_eV": 5.06, "spin_orbit_coupling_included": true, "bare_ionisation_energy_eV": 8.25, "bare_electron_affinity_eV": 2.36}, "fit": "3 cells of CaBr₂(110) on 2 of Cu₂CdSiS₄(110), with [1-10] along [1-10], in 123.6 Å² and 232 atoms; the film is strained by +4.1% and −4.2% in the plane and +0.7% along its normal", "values": {"valence_offset_eV": -2.02, "conduction_offset_eV": 1.51, "work_of_separation_J_per_m2": 0.24, "shortest_distance_across_A": 2.68, "interface_dipole_eV": 0.51, "alignment": "straddling (type I), with the lower conduction edge in Cu₂CdSiS₄ and the higher valence edge in Cu₂CdSiS₄"}, "standard_errors": {}, "definitions": {"valence_offset_eV": "The film's valence edge less the substrate's.", "conduction_offset_eV": "The film's conduction edge less the substrate's.", "work_of_separation_J_per_m2": "The energy to part the interface into two relaxed slabs, with the film still strained.", "shortest_distance_across_A": "The shortest distance between an atom of the substrate and one of the film.", "interface_dipole_eV": "How far joining raises the film's levels against the substrate's, from where a common vacuum level puts them."}, "search": ["the learned potential PET-MAD, with D3's dispersion, relaxed 32 placings, and has a work of separation of 0.26 J/m² for this one", "Cu₂CdSiS₄ ends, before relaxing and in one cell of its face, in CdS, CuS at 0.4 Å, CuS at 1.2 Å, SiS at 1.7 Å", "CaBr₂ ends, before relaxing and in one cell of its face, in Br, Ca₂Br at 1.8 Å, Br at 2.1 Å"], "other_endings": [], "bonding": "shortest distance across 2.68 Å (Br–Cu, the film's atom first); contacts within 1.17 times their covalent radii and 0.7 Å of both atoms' shortest: Br–Cu 0.8 per nm² at 2.68 Å, Ca–S 1.6 per nm² at 2.96–3.14 Å", "structure": {"cell_A": [[0.0, 9.93, 0.0], [-12.447, 0.0, 0.0], [0.0, 0.0, 56.0]], "symbols": "Cd S Cu S Cu S Si S S Si S Cu S Cu S Cd Cd S Cu S Cu S Si S S Si S Cu S Cu S Cd Cd S Cu S Cu S Si S S Si S Cu S Cu S Cd Cd S Cu S Cu S Si S S Si S Cu S Cu S Cd Cd S Cu S Cu S Si S S Si S Cu S Cu S Cd Cd S Cu S Cu S Si S S Si S Cu S Cu S Cd Cd S Cu S Cu S Si S S Si S Cu S Cu S Cd Cd S Cu S Cu S Si S S Si S Cu S Cu S Cd Cd S Cu S Cu S Si S S Si S Cu S Cu S Cd Cd S Cu S Cu S Si S S Si S Cu S Cu S Cd Br Br Ca Ca Br Br Br Br Ca Ca Br Br Br Br Ca Ca Br Br Br Br Ca Ca Br Br Br Br Ca Ca Br Br Br Br Ca Ca Br Br Br Br Ca Ca Br Br Br Br Ca Ca Br Br Br Br Ca Ca Br Br Br Br Ca Ca Br Br Br Br Ca Ca Br Br Br Br Ca Ca Br Br", "substrate_atoms": 160, "positions_from_the_learned_potential_A": [[-6.47, 6.71, 7.2], [-2.61, 6.31, 6.57], [-3.22, 8.23, 7.53], [-5.33, 8.89, 7.06], [-0.29, 3.0, 8.37], [-2.37, 3.04, 7.68], [-3.07, 4.96, 8.16], [-5.23, 4.84, 8.28], [-2.05, 9.62, 8.8], [-6.14, 9.47, 8.94], [-5.28, 1.44, 9.33], [-2.98, 1.72, 9.4], [-2.29, 5.66, 10.07], [-0.0, 5.88, 10.08], [-5.63, 8.07, 10.51], [-3.08, 8.04, 10.54], [-6.21, 2.33, 11.53], [-2.51, 2.28, 11.56], [-3.11, 4.46, 11.86], [-5.38, 4.69, 11.91], [-0.0, 8.81, 12.59], [-2.27, 8.9, 12.81], [-3.07, 0.93, 13.12], [-5.2, 0.81, 13.26], [-2.09, 5.45, 13.65], [-6.18, 5.33, 13.79], [-5.38, 7.29, 14.11], [-3.11, 7.38, 14.33], [-2.27, 1.57, 15.0], [-0.0, 1.8, 15.06], [-5.63, 3.99, 15.37], [-3.09, 3.95, 15.43], [-6.2, 8.1, 16.39], [-2.52, 8.05, 16.44], [-3.11, 0.32, 16.76], [-5.38, 0.55, 16.81], [-0.0, 4.67, 17.48], [-2.27, 4.76, 17.7], [-3.07, 6.72, 18.02], [-5.2, 6.6, 18.16], [-2.09, 1.3, 18.55], [-6.18, 1.18, 18.69], [-5.38, 3.14, 19.01], [-3.11, 3.23, 19.23], [-2.27, 7.35, 19.9], [-0.0, 7.58, 19.95], [-5.63, 9.78, 20.27], [-3.09, 9.73, 20.32], [-6.2, 3.95, 21.28], [-2.52, 3.91, 21.34], [-3.11, 6.1, 21.65], [-5.38, 6.33, 21.71], [-0.0, 0.52, 22.38], [-2.27, 0.61, 22.6], [-3.07, 2.57, 22.92], [-5.2, 2.45, 23.06], [-2.09, 7.09, 23.45], [-6.18, 6.97, 23.59], [-5.38, 8.93, 23.9], [-3.11, 9.02, 24.12], [-2.27, 3.21, 24.8], [-0.0, 3.44, 24.85], [-5.61, 5.62, 25.15], [-3.07, 5.59, 25.24], [-6.19, 9.74, 26.18], [-2.53, 9.75, 26.21], [-3.11, 2.02, 26.63], [-5.4, 2.19, 26.61], [-12.25, 6.12, 27.36], [-2.14, 6.47, 27.44], [-3.01, 8.38, 27.81], [-5.15, 8.19, 27.95], [-2.1, 3.11, 28.4], [-6.21, 2.97, 28.45], [-5.42, 4.83, 28.89], [-3.22, 5.03, 28.76], [-2.26, 9.05, 29.68], [-0.08, 9.35, 29.33], [-5.79, 1.59, 30.08], [-3.43, 1.26, 29.37], [-0.25, 6.71, 7.2], [-8.83, 6.31, 6.57], [-9.45, 8.23, 7.53], [-11.55, 8.89, 7.06], [-6.52, 3.0, 8.37], [-8.59, 3.04, 7.68], [-9.3, 4.96, 8.16], [-11.45, 4.84, 8.28], [-8.27, 9.62, 8.8], [-12.36, 9.47, 8.94], [-11.51, 1.44, 9.33], [-9.21, 1.72, 9.4], [-8.52, 5.66, 10.07], [-6.23, 5.88, 10.08], [-11.86, 8.07, 10.51], [-9.3, 8.04, 10.54], [-12.44, 2.33, 11.53], [-8.74, 2.28, 11.56], [-9.34, 4.46, 11.86], [-11.61, 4.69, 11.91], [-6.23, 8.81, 12.59], [-8.49, 8.9, 12.81], [-9.29, 0.93, 13.12], [-11.43, 0.81, 13.26], [-8.31, 5.45, 13.65], [-12.4, 5.33, 13.79], [-11.61, 7.29, 14.11], [-9.34, 7.38, 14.33], [-8.49, 1.57, 15.0], [-6.23, 1.8, 15.06], [-11.85, 3.99, 15.37], [-9.32, 3.95, 15.43], [-12.43, 8.1, 16.39], [-8.74, 8.05, 16.44], [-9.34, 0.32, 16.76], [-11.61, 0.55, 16.81], [-6.23, 4.67, 17.48], [-8.49, 4.76, 17.7], [-9.29, 6.72, 18.02], [-11.43, 6.6, 18.16], [-8.31, 1.3, 18.55], [-12.4, 1.18, 18.69], [-11.61, 3.14, 19.01], [-9.34, 3.23, 19.23], [-8.49, 7.35, 19.9], [-6.23, 7.58, 19.95], [-11.85, 9.78, 20.27], [-9.32, 9.73, 20.32], [-12.43, 3.95, 21.28], [-8.74, 3.91, 21.34], [-9.34, 6.1, 21.65], [-11.61, 6.33, 21.71], [-6.23, 0.52, 22.38], [-8.49, 0.61, 22.6], [-9.29, 2.57, 22.92], [-11.43, 2.45, 23.06], [-8.31, 7.09, 23.45], [-12.4, 6.97, 23.59], [-11.61, 8.93, 23.9], [-9.34, 9.02, 24.12], [-8.49, 3.21, 24.8], [-6.23, 3.44, 24.85], [-11.84, 5.61, 25.16], [-9.3, 5.59, 25.23], [-12.44, 9.81, 26.15], [-8.73, 9.79, 26.17], [-9.37, 2.01, 26.58], [-11.64, 2.23, 26.66], [-6.12, 6.22, 27.28], [-8.4, 6.54, 27.43], [-9.28, 8.46, 27.77], [-11.4, 8.21, 27.81], [-8.34, 3.16, 28.27], [-12.41, 2.9, 28.57], [-11.7, 4.79, 29.11], [-9.64, 5.01, 28.42], [-8.52, 9.11, 29.63], [-6.36, 9.54, 29.2], [-11.92, 1.44, 30.1], [-9.48, 1.46, 29.64], [-2.98, 1.93, 49.43], [-5.05, 5.25, 48.03], [-2.97, 7.09, 47.37], [-5.05, 2.17, 47.6], [-5.04, 9.04, 47.26], [-2.98, 2.41, 45.56], [-2.97, 6.54, 44.61], [-5.04, 9.89, 42.92], [-2.97, 1.95, 42.69], [-5.04, 6.92, 42.69], [-5.04, 3.95, 42.46], [-2.97, 7.08, 40.75], [-2.97, 1.56, 39.83], [-5.04, 4.7, 38.12], [-2.97, 6.7, 37.89], [-5.04, 1.73, 37.89], [-5.04, 8.69, 37.66], [-2.97, 2.13, 36.03], [-3.0, 6.38, 35.02], [-4.97, 9.46, 33.01], [-2.98, 1.56, 33.32], [-5.1, 6.43, 33.04], [-5.01, 3.5, 33.11], [-3.0, 6.06, 31.19], [-7.12, 1.93, 49.43], [-9.2, 5.25, 48.03], [-7.12, 7.09, 47.37], [-9.2, 2.17, 47.6], [-9.19, 9.04, 47.26], [-7.12, 2.41, 45.56], [-7.12, 6.54, 44.61], [-9.19, 9.89, 42.92], [-7.12, 1.95, 42.69], [-9.19, 6.92, 42.69], [-9.19, 3.95, 42.46], [-7.12, 7.08, 40.75], [-7.12, 1.56, 39.83], [-9.19, 4.7, 38.12], [-7.12, 6.7, 37.89], [-9.19, 1.73, 37.89], [-9.19, 8.69, 37.66], [-7.11, 1.91, 35.9], [-7.19, 6.29, 35.03], [-9.13, 9.6, 33.47], [-7.03, 1.55, 33.0], [-9.26, 6.73, 33.06], [-9.2, 3.22, 32.17], [-7.22, 6.43, 31.27], [-11.27, 1.93, 49.43], [-0.9, 5.25, 48.03], [-11.27, 7.09, 47.37], [-0.9, 2.17, 47.6], [-0.9, 9.04, 47.26], [-11.27, 2.41, 45.56], [-11.27, 6.54, 44.61], [-0.9, 9.89, 42.92], [-11.27, 1.95, 42.69], [-0.89, 6.92, 42.69], [-0.9, 3.95, 42.46], [-11.27, 7.08, 40.75], [-11.27, 1.56, 39.83], [-0.9, 4.7, 38.12], [-11.27, 6.7, 37.89], [-0.89, 1.73, 37.89], [-0.9, 8.69, 37.66], [-11.26, 1.99, 35.9], [-11.29, 6.14, 35.0], [-1.0, 9.51, 33.5], [-11.34, 1.48, 33.03], [-0.93, 6.49, 33.03], [-0.93, 3.47, 32.85], [-11.37, 7.41, 31.32]], "relaxed_positions_A": [[-6.47, 6.71, 7.2], [-2.61, 6.31, 6.57], [-3.22, 8.23, 7.53], [-5.33, 8.89, 7.06], [-0.29, 3.0, 8.37], [-2.37, 3.04, 7.68], [-3.07, 4.96, 8.16], [-5.23, 4.84, 8.28], [-2.05, 9.62, 8.8], [-6.14, 9.47, 8.94], [-5.28, 1.44, 9.33], [-2.98, 1.72, 9.4], [-2.29, 5.66, 10.07], [-0.0, 5.88, 10.08], [-5.63, 8.07, 10.51], [-3.08, 8.04, 10.54], [-6.21, 2.33, 11.53], [-2.51, 2.28, 11.56], [-3.11, 4.46, 11.86], [-5.38, 4.69, 11.91], [-0.0, 8.81, 12.59], [-2.27, 8.9, 12.81], [-3.07, 0.93, 13.12], [-5.2, 0.81, 13.26], [-2.09, 5.45, 13.65], [-6.18, 5.33, 13.79], [-5.38, 7.29, 14.11], [-3.11, 7.38, 14.33], [-2.27, 1.57, 15.0], [-0.0, 1.8, 15.06], [-5.63, 3.99, 15.37], [-3.09, 3.95, 15.43], [-6.2, 8.1, 16.39], [-2.52, 8.05, 16.44], [-3.11, 0.32, 16.76], [-5.38, 0.55, 16.81], [-0.0, 4.67, 17.48], [-2.27, 4.76, 17.7], [-3.07, 6.72, 18.02], [-5.2, 6.6, 18.16], [-2.09, 1.3, 18.55], [-6.18, 1.18, 18.69], [-5.38, 3.14, 19.01], [-3.11, 3.23, 19.23], [-2.27, 7.35, 19.9], [-0.0, 7.58, 19.95], [-5.63, 9.78, 20.27], [-3.09, 9.73, 20.32], [-6.2, 3.95, 21.28], [-2.52, 3.91, 21.34], [-3.11, 6.1, 21.65], [-5.38, 6.33, 21.71], [-0.0, 0.52, 22.38], [-2.27, 0.61, 22.6], [-3.07, 2.57, 22.92], [-5.2, 2.45, 23.06], [-2.09, 7.09, 23.45], [-6.18, 6.97, 23.59], [-5.38, 8.93, 23.9], [-3.11, 9.02, 24.12], [-2.27, 3.21, 24.8], [-0.0, 3.44, 24.85], [-5.61, 5.63, 25.16], [-3.09, 5.59, 25.22], [-6.2, 9.71, 26.17], [-2.54, 9.75, 26.21], [-3.12, 2.03, 26.62], [-5.4, 2.18, 26.61], [-12.3, 6.15, 27.36], [-2.17, 6.46, 27.43], [-3.01, 8.37, 27.8], [-5.16, 8.2, 27.96], [-2.1, 3.08, 28.41], [-6.2, 2.97, 28.45], [-5.42, 4.83, 28.87], [-3.22, 4.99, 28.76], [-2.26, 9.03, 29.68], [-0.09, 9.36, 29.34], [-5.79, 1.6, 30.1], [-3.45, 1.22, 29.34], [-0.25, 6.71, 7.2], [-8.83, 6.31, 6.57], [-9.45, 8.23, 7.53], [-11.55, 8.89, 7.06], [-6.52, 3.0, 8.37], [-8.59, 3.04, 7.68], [-9.3, 4.96, 8.16], [-11.45, 4.84, 8.28], [-8.27, 9.62, 8.8], [-12.36, 9.47, 8.94], [-11.51, 1.44, 9.33], [-9.21, 1.72, 9.4], [-8.52, 5.66, 10.07], [-6.23, 5.88, 10.08], [-11.86, 8.07, 10.51], [-9.3, 8.04, 10.54], [-12.44, 2.33, 11.53], [-8.74, 2.28, 11.56], [-9.34, 4.46, 11.86], [-11.61, 4.69, 11.91], [-6.23, 8.81, 12.59], [-8.49, 8.9, 12.81], [-9.29, 0.93, 13.12], [-11.43, 0.81, 13.26], [-8.31, 5.45, 13.65], [-12.4, 5.33, 13.79], [-11.61, 7.29, 14.11], [-9.34, 7.38, 14.33], [-8.49, 1.57, 15.0], [-6.23, 1.8, 15.06], [-11.85, 3.99, 15.37], [-9.32, 3.95, 15.43], [-12.43, 8.1, 16.39], [-8.74, 8.05, 16.44], [-9.34, 0.32, 16.76], [-11.61, 0.55, 16.81], [-6.23, 4.67, 17.48], [-8.49, 4.76, 17.7], [-9.29, 6.72, 18.02], [-11.43, 6.6, 18.16], [-8.31, 1.3, 18.55], [-12.4, 1.18, 18.69], [-11.61, 3.14, 19.01], [-9.34, 3.23, 19.23], [-8.49, 7.35, 19.9], [-6.23, 7.58, 19.95], [-11.85, 9.78, 20.27], [-9.32, 9.73, 20.32], [-12.43, 3.95, 21.28], [-8.74, 3.91, 21.34], [-9.34, 6.1, 21.65], [-11.61, 6.33, 21.71], [-6.23, 0.52, 22.38], [-8.49, 0.61, 22.6], [-9.29, 2.57, 22.92], [-11.43, 2.45, 23.06], [-8.31, 7.09, 23.45], [-12.4, 6.97, 23.59], [-11.61, 8.93, 23.9], [-9.34, 9.02, 24.12], [-8.49, 3.21, 24.8], [-6.23, 3.44, 24.85], [-11.84, 5.62, 25.16], [-9.31, 5.59, 25.22], [-12.45, 9.79, 26.14], [-8.74, 9.78, 26.18], [-9.38, 2.02, 26.58], [-11.64, 2.22, 26.65], [-6.17, 6.26, 27.28], [-8.42, 6.52, 27.43], [-9.28, 8.45, 27.77], [-11.41, 8.22, 27.82], [-8.34, 3.14, 28.28], [-12.41, 2.89, 28.56], [-11.71, 4.79, 29.08], [-9.63, 4.97, 28.43], [-8.52, 9.1, 29.64], [-6.36, 9.54, 29.22], [-11.91, 1.44, 30.11], [-9.47, 1.45, 29.64], [-2.97, 1.96, 49.44], [-5.05, 5.28, 48.04], [-2.97, 7.12, 47.38], [-5.05, 2.2, 47.61], [-5.04, 9.07, 47.27], [-2.97, 2.44, 45.56], [-2.97, 6.57, 44.61], [-5.04, 9.91, 42.92], [-2.97, 1.98, 42.69], [-5.04, 6.94, 42.69], [-5.04, 3.97, 42.46], [-2.97, 7.11, 40.75], [-2.97, 1.59, 39.83], [-5.04, 4.73, 38.12], [-2.97, 6.72, 37.89], [-5.04, 1.76, 37.89], [-5.04, 8.72, 37.66], [-2.97, 2.1, 36.03], [-3.0, 6.4, 35.05], [-4.97, 9.47, 33.03], [-2.97, 1.57, 33.3], [-5.09, 6.45, 33.06], [-5.01, 3.51, 33.14], [-2.99, 6.06, 31.21], [-7.12, 1.96, 49.44], [-9.2, 5.28, 48.04], [-7.12, 7.12, 47.38], [-9.2, 2.2, 47.61], [-9.19, 9.07, 47.27], [-7.12, 2.44, 45.56], [-7.12, 6.57, 44.61], [-9.19, 9.91, 42.92], [-7.12, 1.98, 42.69], [-9.19, 6.94, 42.69], [-9.19, 3.97, 42.46], [-7.12, 7.11, 40.75], [-7.12, 1.59, 39.83], [-9.19, 4.73, 38.12], [-7.12, 6.72, 37.89], [-9.19, 1.76, 37.89], [-9.19, 8.72, 37.66], [-7.12, 1.92, 35.91], [-7.19, 6.3, 35.05], [-9.12, 9.6, 33.44], [-7.02, 1.56, 32.99], [-9.26, 6.72, 33.07], [-9.2, 3.24, 32.19], [-7.2, 6.43, 31.28], [-11.27, 1.96, 49.44], [-0.9, 5.28, 48.04], [-11.27, 7.12, 47.38], [-0.9, 2.2, 47.61], [-0.9, 9.07, 47.27], [-11.27, 2.44, 45.56], [-11.27, 6.57, 44.61], [-0.9, 9.91, 42.92], [-11.27, 1.98, 42.69], [-0.89, 6.94, 42.69], [-0.9, 3.97, 42.46], [-11.27, 7.11, 40.75], [-11.27, 1.59, 39.83], [-0.9, 4.73, 38.12], [-11.27, 6.72, 37.89], [-0.89, 1.76, 37.89], [-0.9, 8.72, 37.66], [-11.26, 1.99, 35.91], [-11.28, 6.14, 35.03], [-1.0, 9.51, 33.49], [-11.34, 1.48, 33.02], [-0.93, 6.49, 33.06], [-0.92, 3.48, 32.88], [-11.37, 7.37, 31.33]], "largest_force_eV_per_A": 0.033}, "run_times": ["structure search with the learned potential PET-MAD and D3 (232 atoms): 430 s on 16 vCPUs (AMD EPYC).", "r²SCAN+rVV10 potentials and edges of a bulk crystal in our DFT code, 2 runs (6 to 16 atoms): 4 to 8 s each on 16 vCPUs (AMD EPYC).", "HSE06 band edges of a bulk crystal in our DFT code, 2 runs (6 to 16 atoms): 7 to 22 s each on 16 vCPUs (AMD EPYC).", "r²SCAN+rVV10 relaxation of a slab in our DFT code, 3 runs (72 to 232 atoms): 27 to 530 s each on 16 vCPUs (AMD EPYC).", "r²SCAN+rVV10 single point of a slab in our DFT code, 3 runs (72 to 232 atoms): 20 to 274 s each on 16 vCPUs (AMD EPYC)."]}